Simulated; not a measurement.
{"series": "Paramagnetic pairs with an interstitial H in zinc-blende GaP, at the charge +1", "what_changes": "its partner (a small v is a vacancy)", "about": "These values are gathered from the members' own records, and the series may have further members that aren't given here. A pair of members is compared in the methods that have both. The methods disagree on it if two put it in opposite orders, each by more than any stated margin, and it's otherwise too close to tell if one is within that margin. Signs are counted likewise. A percentage is null where the mean size is within the margin. Agreement between methods doesn't show that they're right.", "quantities": [{"quantity": "the principal hyperfine coupling of ⁶⁹Ga, for the shell and along the axis where it's largest in HSE06, in MHz", "methods_and_checks": ["These are calculated by DFT in VASP, in HSE06, a dielectric-dependent PBE0, r²SCAN and PBEsol, all at HSE06's static structure, with no spin–orbit coupling. Even in the hybrids, a small isotropic part can be off by tens of per cent or more for that reason, as each record's tests on radicals show. Each cell has one k-point. For the same spin density a coupling goes as 1/S. Against measured couplings, HSE06's median error in size was 7% for nuclei other than transition-metal guests' own, which passed our check, and 39% for those, which missed it: d³ and d⁵ ions were too small, and the d⁷ and d⁸ ions of Co, Ni and Cu too large."], "members": [{"member": "O_P, S = 1/2", "note": "never the lowest charge", "HSE06": 975.0, "DD-PBE0": 861.0, "r²SCAN": 920.0, "PBEsol": 716.0}, {"member": "S_P, S = 1/2", "note": "never the lowest charge", "HSE06": 1431.0, "DD-PBE0": 1350.0, "r²SCAN": 1364.0, "PBEsol": 1246.0}, {"member": "Si_Ga, S = 1/2", "note": "never the lowest charge", "HSE06": 54.9, "DD-PBE0": 56.3, "r²SCAN": 58.8, "PBEsol": 57.7}, {"member": "Te_P, S = 1/2", "note": "never the lowest charge", "HSE06": 1347.0, "DD-PBE0": 1276.0, "r²SCAN": 1288.0, "PBEsol": 1185.0}, {"member": "v_P, S = 1/2", "note": "never the lowest charge", "HSE06": 1323.0, "DD-PBE0": 1173.0, "r²SCAN": 1300.0, "PBEsol": 986.0}], "agreement": {"margin": 1.0, "all methods": {"on_each_member's_sign": {"agree": 5, "disagree": 0}, "on_each_pair's_order": {"agree": 9, "disagree": 1}}, "DD-PBE0 against HSE06": {"on_each_member's_sign": {"agree": 5, "disagree": 0}, "on_each_pair's_order": {"agree": 10, "disagree": 0}, "mean_difference": -82.9, "mean_absolute_difference_as_percent_of_the_mean_size": 8.1, "mean_absolute_difference_in_changes_between_members_as_percent_of_their_mean_size": 11.1}, "r²SCAN against HSE06": {"on_each_member's_sign": {"agree": 5, "disagree": 0}, "on_each_pair's_order": {"agree": 9, "disagree": 1}, "mean_difference": -40.0, "mean_absolute_difference_as_percent_of_the_mean_size": 4.1, "mean_absolute_difference_in_changes_between_members_as_percent_of_their_mean_size": 5.7}, "PBEsol against HSE06": {"on_each_member's_sign": {"agree": 5, "disagree": 0}, "on_each_pair's_order": {"agree": 10, "disagree": 0}, "mean_difference": -188.0, "mean_absolute_difference_as_percent_of_the_mean_size": 18.4, "mean_absolute_difference_in_changes_between_members_as_percent_of_their_mean_size": 24.9}}}, {"quantity": "the principal hyperfine coupling of ³¹P, for the shell and along the axis where it's largest in HSE06, in MHz", "methods_and_checks": ["These are calculated by DFT in VASP, in HSE06, a dielectric-dependent PBE0, r²SCAN and PBEsol, all at HSE06's static structure, with no spin–orbit coupling. Even in the hybrids, a small isotropic part can be off by tens of per cent or more for that reason, as each record's tests on radicals show. Each cell has one k-point. For the same spin density a coupling goes as 1/S. Against measured couplings, HSE06's median error in size was 7% for nuclei other than transition-metal guests' own, which passed our check, and 39% for those, which missed it: d³ and d⁵ ions were too small, and the d⁷ and d⁸ ions of Co, Ni and Cu too large."], "members": [{"member": "O_P, S = 1/2", "note": "never the lowest charge", "HSE06": 77.0, "DD-PBE0": 70.0, "r²SCAN": 87.9, "PBEsol": 60.6}, {"member": "S_P, S = 1/2", "note": "never the lowest charge", "HSE06": 101.0, "DD-PBE0": 116.0, "r²SCAN": 111.0}, {"member": "Si_Ga, S = 1/2", "note": "never the lowest charge", "HSE06": 637.0, "DD-PBE0": 576.0, "r²SCAN": 666.0, "PBEsol": 534.0}, {"member": "Te_P, S = 1/2", "note": "never the lowest charge", "HSE06": 95.5, "DD-PBE0": 111.0, "r²SCAN": 105.0}, {"member": "v_P, S = 1/2", "note": "never the lowest charge", "HSE06": 144.0, "DD-PBE0": 131.0, "r²SCAN": 153.0, "PBEsol": 115.0}]}]}